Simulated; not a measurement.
{"reaction": "SiHCl3 + CH3SH → SiCl3SCH3 + H2", "what": "Protolysis in the gas: the CH3S of CH3SH takes the place of H on Si, and that leaves with its H.", "about": "One reaction of two uncharged molecules in the gas. The first is a precursor for atomic layer or chemical vapour deposition, a fragment of one or the product of its earlier exchanges, and the other a co-reactant, etchant, by-product or radical that it may meet. Such reactions run where doses overlap, and are only analogues of those on a surface. The reaction was listed by rule, so the same pair may react faster in another way, and its molecules may never have been made. Each is taken as a monomer, though some, such as BH3 and many of Al's, dimerise. Formulas show which atoms are joined, and no multiple bonds.", "method": {"program": "PySCF 2.15.1, in Gaussian basis sets with density fitting. Elements beyond Kr have scalar-relativistic core potentials, and lighter ones no relativity.", "search": "The learned potential OrbMol-v2 searched each molecule's shapes, conformers and spins. It sought the path from random guesses with the bonds half made, and by drawing the free molecules together, and followed each saddle down on both sides. Isomers of one complex are taken to interconvert freely.", "structures": "The lowest few forms of each molecule and the lowest path's saddles were relaxed in ωB97X-D3(BJ), in def2-TZVP with def2-SVP on C and H. So were that path's intermediates, and the reactants' complex and the deepest one where the potential binds them by over 34 kJ/mol, in one whole spin. That functional also gave the harmonic vibrations (by finite differences), the dipoles, the Mayer bond orders and the Hirshfeld charges, whose free atoms are spherical, spin-restricted Hartree–Fock ones.", "energies": "Single points on those structures in def2-TZVPD, with no counterpoise correction. ωB97M-V is the main method, and each molecule has the spin that is lowest in it. Open shells are unrestricted, and so is a singlet saddle, pair's complex or molecule with a partly filled d shell, where ωB97X-D3(BJ) finds that lower. Those states were tested for stability only in that functional, from which the others start. The d⁰ molecules of Cr, Ru and Os were tested too, unless a doubt says otherwise, but are taken as open shells only where all four functionals prefer that by 8 kJ/mol or more, since exact exchange favours it. Other singlet molecules are restricted and untested. r²SCAN has no exact exchange, and usually puts barriers too low. Spin–orbit coupling is left out, but for the levels of free O, OH and halogen atoms, which are from separate first-order PBE0 runs in our DFT code.", "CCSD(T)": "On restricted Hartree–Fock orbitals with a frozen core, in def2-TZVPP, plus MP2's change on going to def2-QZVPP. It isn't extrapolated to a complete basis. Transition metals' outer s and p shells, and the d shells of Ga to Br and In to I, are correlated in these valence bases with no counterpoise correction, which overbinds their saddles and complexes (by up to 26 kJ/mol, or 39%, in a few tests in MP2).", "thermal_terms": "Ideal gases at 1 bar, of rigid rotors with unscaled harmonic vibrations, each in one conformer. The entropy of modes under about 100 cm⁻¹ is damped by Grimme's formula. All the methods share these terms.", "rates": "Transition-state theory from the free reactants over each saddle, with Eckart's tunnelling. That is in series with their meeting, as hard spheres 5 Å across, and with the products' parting, by detailed balance with such a meeting (or for a single product, with its falling apart at kT/h). They're forward rates, in the limit of high pressure, with any complex in a steady state. An error of 10 kJ/mol changes one eightfold at 300 °C. The shared entropies' error can be tenfold too, and isn't in the spread."}, "known_errors": ["Against measurements on small molecules, ωB97M-V missed three of our five marks. Its reaction enthalpies are off by 7 kJ/mol on average (8%) in 27 cases with no transition metal, which passed, and by 20 (24%) in 14 with one, which missed. Its 16 rates of abstraction are off threefold on average, which passed. Its 12 other rates are off twentyfold, and their changes between like cases by 106%, which missed. The worst are its only two of transition metals: Ti(NMe2)4 with NH3 is ten million times too slow, for no known reason, and Fe(CO)4 with H2, which changes spin, 20,000 times too fast. Its 20 activation energies are off by 7 kJ/mol (42%), which missed. In that order CCSD(T), which lacks that Ti case, is off by 6%, 16%, elevenfold, eightfold and 21%. Four more cases have no calculated rate. Nearly all the rates are of silanes and germanes, and none is of Mo, W, Ru, Rh or Ir, nor of an exchange between centres, a silylation, an addition to an oxo or a transfer of O.", "In 47 random cases with a rate, most of them small, a separate search from other random starts gave one over ten times higher in 1 (2%), by 300,000 times, and over ten times lower in 2.", "DFT refines only the potential's lowest saddle for a stage, unless that fails. "], "molecules": {"SiHCl3": {"spin": "singlet", "reacting_bonds": ["Si–H 1.47 Å, order 0.94"], "charges_e": ["Si +0.35"], "dipole_D": 0.83, "symmetry_number": 3}, "CH3SH": {"spin": "singlet", "reacting_bonds": ["H–S 1.34 Å, order 0.98"], "dipole_D": 1.59, "symmetry_number": 1}, "SiCl3SCH3": {"spin": "singlet", "reacting_bonds": ["Si–S 2.08 Å, order 1.26"], "charges_e": ["Si +0.31"], "dipole_D": 2.03, "symmetry_number": 1}, "H2": {"spin": "singlet", "reacting_bonds": ["H–H 0.76 Å, order 1.00"], "dipole_D": 0.0, "symmetry_number": 2}}, "reaction_enthalpy_at_298_K_kJ_mol": {"ωB97M-V": -50.6, "PW6B95-D3(BJ)": -53.2, "PBE0-D3(BJ)": -53.9, "r²SCAN-D4": -57.2, "CCSD(T)": -49.3, "range": "7.9 kJ/mol, 15% of their mean size", "signs": "agree"}, "of_which_zero_point_kJ_mol": -13.1, "reaction_entropy_at_298_K_J_mol_K": -41.8, "ωB97M-V_reaction_free_energy_at_1_bar_kJ_mol": {"100 °C": -34.7, "200 °C": -30.4, "300 °C": -26.5, "400 °C": -22.7}, "paths": [{"whole_spin": "singlet", "tries": 192, "path": "The lowest found. A lower one may exist.", "stages": [{"saddle_between": "the reactants' complex and the products' complex, by descents in DFT", "imaginary_mode_cm-1": "1388i", "enthalpy_over_the_free_reactants_at_298_K_kJ_mol": {"ωB97M-V": 183.7, "PW6B95-D3(BJ)": 171.8, "PBE0-D3(BJ)": 156.5, "r²SCAN-D4": 156.1, "CCSD(T)": 191.1, "range": "35.0 kJ/mol, 20% of their mean size", "signs": "agree"}, "of_which_zero_point_kJ_mol": -3.7, "entropy_at_298_K_J_mol_K": -157.4, "parting": ["Si–H 1.65 Å, order 0.60", "H–S 1.54 Å, order 0.55"], "forming": ["Si–S 2.28 Å, order 0.83", "H–H 1.15 Å, order 0.27"], "other_bonds_between_the_two": ["Si–H 1.95 Å, order 0.14"], "charge_on_the_first_reactants_atoms_e": -0.23, "structure_Å": "Cl 0.00 0.00 0.00; Si 0.73 1.76 0.74; H 0.90 2.29 -0.81; Cl -0.41 3.46 1.02; Cl 0.82 1.23 2.78; C 3.20 3.53 1.35; H 3.02 3.39 2.43; H 4.23 3.87 1.18; H 2.49 4.27 0.95; S 2.99 1.93 0.54; H 2.03 2.30 -0.60"}]}], "rates": {"°C": [100, 200, 300, 400], "log10_rate_constant_cm3_per_molecule_and_s": {"ωB97M-V": [-39.8, -34.5, -31.0, -28.5], "PW6B95-D3(BJ)": [-38.1, -33.2, -30.0, -27.6], "PBE0-D3(BJ)": [-36.0, -31.5, -28.6, -26.4], "r²SCAN-D4": [-35.9, -31.5, -28.5, -26.4], "CCSD(T)": [-40.8, -35.4, -31.7, -29.1], "range": [4.9, 3.9, 3.2, 2.7]}, "ωB97M-V_log10_chance_per_collision": [-30.3, -25.2, -21.7, -19.2], "ωB97M-V_limited_at_300_°C_by": "a saddle", "ωB97M-V_tunnelling_factor_at_the_highest_saddle": [5.0, 2.4, 1.8, 1.5]}, "run_times": ["search over shapes, conformers and spins, with the learned potential OrbMol-v2, 4 runs (2 to 9 atoms): 12 to 18 s each on 4 vCPUs (AMD EPYC, Intel Xeon).", "ωB97X-D3(BJ) relaxations and vibrations, and single points in four functionals, in PySCF, 2 runs (5 to 9 atoms): 83 to 376 s each on 8 vCPUs (AMD EPYC, Intel Xeon).", "ωB97X-D3(BJ) relaxations and vibrations, and single points in four functionals, in PySCF, 2 runs (2 to 6 atoms): 8 to 39 s each on 4 vCPUs (AMD EPYC).", "search for a reaction's path, with the learned potential OrbMol-v2, 2 runs (11 atoms): 239 to 342 s each on 16 vCPUs (AMD EPYC).", "ωB97X-D3(BJ) saddle search and vibrations, and single points in four functionals, in PySCF (11 atoms): 1,364 s on 8 vCPUs (AMD EPYC).", "CCSD(T) in a triple-zeta basis, and MP2 in that and a quadruple-zeta one, in PySCF (11 atoms): 1,685 s on 16 vCPUs (AMD EPYC).", "CCSD(T) in a triple-zeta basis, and MP2 in that and a quadruple-zeta one, in PySCF, 3 runs (2 to 6 atoms): 4 to 143 s each on 4 vCPUs (AMD EPYC).", "CCSD(T) in a triple-zeta basis, and MP2 in that and a quadruple-zeta one, in PySCF (9 atoms): 554 s on 8 vCPUs (AMD EPYC)."]}